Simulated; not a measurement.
{"film": "amorphous In–Ga oxide (In:Ga = 1:1)", "defect": "one F in place of an O", "series": "F atoms in place of O in amorphous In–Ga oxide (In:Ga = 1:1), from site to site", "method": "Plane-wave PAW DFT in our DFT code, at the one k-point (¼, ¼, ¼) and at the film's own fixed lattice. r²SCAN found the structures, with the middle of a smooth cutoff at 330 eV in the searches and then at 540 eV. HSE06, DD-PBE0 and HISS are single points at those structures, at 510 eV. DD-PBE0 has 1/ε∞ = 0.275 of exact exchange, by the film's calculated ε∞, and HISS is a double range-separated hybrid. An even number of electrons was relaxed without spin, and then tested for a lower magnetic state in r²SCAN, but not in the hybrids. \"HSE06, relaxed\" is no single point, but has each structure converged again in HSE06. At each charge DFT relaxed starting structures about the site. Where a first round of those gave a form of the wanted sort, with an even number of electrons, a learned potential proposed more. The lowest form of that sort was taken, which needn't be the lowest in the cell. Where hops were searched, it then settled, step by step, into any lower minimum that it reaches with its charge kept, either over less than 0.2 eV or, if that minimum is no hop away, by a way no higher than its lowest hop. The film wasn't annealed about it. At +1 it's the ion F⁻ at the chosen O's site, or within 2.5 Å of it. At −1, r²SCAN searched for a form that traps two further electrons on metals, of which one lies within 4.2 Å of that site or of the ion. Where there is none, or the level (+1/−1) lies over the conduction edge, it's a shallow donor as far as this search shows, and any such trap is at most metastable. Its starts had the ion at or beside its site, so that form and level are for an ion that has had no time to diffuse away. Parting into a neutral vacancy and a distant ion is often lower, and is estimated apart, where both were calculated. That adds the vacancy's formation energy to that of the added ion that is its cell's lowest in r²SCAN, with no interaction or barrier. Charge 0 wasn't searched, since all three traps of one electron that we tested gave it to the band in a larger cell. A hop moves the defect by over 1.5 Å, or changes which anions are bonded to each other. It keeps its charge all the way, and in r²SCAN has a barrier back of at least 0.15 eV. Ways on which the charge leaves for a band weren't aimed at, and don't count. A move of under 2.5 Å counts only if the ion both loses a metal and gains one. Changing places with an O was hardly searched. A hop may only cross the void that it's in, and leaving that can take several times as much, so the lowest doesn't show how mobile it is. Its hops were aimed at places between the film's atoms. Most leave its own site vacant, though an O may move in. Those by way of a second vacancy, which may be far lower, weren't searched. A hop's barrier is r²SCAN's highest saddle over the start, with no zero-point energy or correction for images. Where it has several, those within 0.1 eV of that one were tested too, and some lower ones, as where its prefactor is large. Its rate adds the waiting time over any of them that lengthens the wait by a quarter or more in some method. An untested one may still be the slowest. A rate is along that one way, and counts no time in any minimum but the start. A hop's end may fall further. A single hop may be undone, so these aren't the activation energies of diffusion. Climbing-image nudged elastic bands (NEBs) ran towards the likeliest neighbouring minima. A saddle was sought at each hump, and any that converged was relaxed down both sides, until saddles, or NEBs with no hump, joined the two ends, or a few rounds had run. The lowest hops found are given, with each sort of end in turn. Rates are from harmonic transition-state theory with quantum modes and no thermal expansion, times Skodje and Truhlar's tunnelling factor for a parabolic barrier. A prefactor is one saddle's rate divided by exp(−barrier/kT), so it includes the zero-point energy, which the barrier leaves out. Every method's rate has r²SCAN's prefactor, in which any other mode within 15 cm⁻¹ of zero counts as 15. The modes are the whole cell's, at the lower cutoff. Structures and charges are r²SCAN's. A way that was still unjoined after a few rounds of NEBs was dropped, unless those put it under every joined hop, in which case more were run. In, Ga and Zn count as bonded to O, F or N within 2.65, 2.35 and 2.5 Å, and to Cl within 0.35 more. Two anions are bonded within 2.1 Å, or 2.3 with Cl. A metal's count of O leaves out an added O₂. Its bond to O is broken or made if it passes that length by 0.15 Å on both sides.", "film's_making": "The film is modelled by 8 cubic, periodic and stoichiometric cells of 180 atoms, with no surface and no hydrogen of their own. A learned potential cooled each from a melt, at 10 K/ps from 1,900 to 700 K, at no pressure. r²SCAN relaxed the cells to zero pressure, though a cube keeps a shear stress of about 1 GPa, and aged them: it put a vacancy (neutral, and +2) or a proton at each O, or a hydride beside each metal atom, relaxed, undid that and relaxed again, and kept any form that was over 0.04 eV lower with no O–O or metal–metal bond. A wider search can still find lower ones. A sputtered or ALD film isn't made so, and its structure may differ.", "known_errors": "At 14 sites of seven such defects in two compositions, r²SCAN's search was repeated with about twice the starts and paths. Two, of F and Cl in an O's place, found lower starts and hadn't ended. Of the others' 14 lowest barriers, eight stayed within 0.05 eV, and six fell, by 3 to 23%, so a lower hop is often missed. Converged again in cells four times as large, in r²SCAN at the lower cutoff, 13 barriers moved by 0.06 eV (root mean square; 4% of their mean), and one of them by about 20%. Another, which moves 26 atoms, didn't converge there. At the same structures, 94 r²SCAN barriers, none of them O₂'s, differed in VASP by 0.05 eV (root mean square; 4% of their mean), and the oxide ion's by 9%. Against the RPA at the same structures, 131 barriers of F, Cl, N₂ and the oxide ion differed by 8% in r²SCAN, 4% in HSE06, 5% in DD-PBE0 and 14% in HISS (root mean squares, over their mean of 1.3 eV). These defects' prefactors weren't tested, and nor was the harmonic approximation.", "lab_check": "We know of no measured barrier or rate that is surely this defect's, so these values are unchecked.", "cell": {"atoms": "In36 Ga36 O108", "side_Å": 13.26, "film's_density_g/cm³": 6.02}, "site": "cell 7, site 116 (Ga3), an O that was chosen at random, apart from its cell's others", "charges": [{"charge": "+1", "start": {"it_is": "a fluoride ion", "its_anions": [{"atom": "F", "its_metals_(and_how_many_O_each_has)": "Ga at 1.93 Å (3 O), Ga at 2.02 Å (4 O)", "Bader_charge_e": -0.8}]}, "search": "18 relaxations at neighbouring places, 19 NEBs and 19 saddles, some of which may be the same", "hops": [{"hop": "F moves to another place", "its_move_Å": 1.52, "its_metals": {"kept": "none", "lost": "Ga2", "gained": "In2"}, "from_its_site_at_the_start_and_the_end_Å": [0.6, 2.0], "an_O_ends_within_1_Å_of_where_it_was": false, "saddles_on_the_way": 1, "film's_change": {"furthest_move": "O by 2.01 Å", "move_over_0.5_Å": "7 O, 1 F, 2 Ga and 1 In", "bonds_broken": "4 In–O and 2 Ga–O", "bonds_made": "2 In–O and 2 Ga–O"}, "saddle": {"its_unstable_mode_moves_most": "O", "its_anions": [{"atom": "F", "its_metals_(and_how_many_O_each_has)": "Ga at 1.99 Å (4 O), In at 2.34 Å (5 O)", "Bader_charge_e": -0.82}], "moving_O's_metals": "Ga at 1.78 Å (4 O), Ga at 1.78 Å (4 O)", "atoms_within_3.5_Å_of_the_moving_O_xyz": "O 0.00 0.00 0.00; Ga 1.11 -1.36 -0.26; Ga -1.61 0.72 -0.25; O 1.50 -1.14 1.73; O -0.90 2.38 -0.59; F -1.14 -2.12 1.05; O 1.43 1.91 1.52; Ga -0.41 -1.13 2.62; O 2.31 1.10 -1.41; In 1.27 2.62 -0.46; O -2.63 -0.27 -1.40; O 0.34 -2.83 -1.14; O -2.73 1.04 1.29; Ga 2.48 0.50 2.05; O 2.80 -1.50 -1.00; O -0.16 0.60 3.40", "imaginary_wavenumber_cm⁻¹": 106}, "end": {"it_is": "a fluoride ion", "its_anions": [{"atom": "F", "its_metals_(and_how_many_O_each_has)": "In at 2.15 Å (5 O), In at 2.19 Å (4 O)", "Bader_charge_e": -0.79}]}, "end_over_the_start_eV": {"r²SCAN": -0.25, "HSE06": -0.22, "DD-PBE0": -0.24, "HISS": -0.3, "HSE06, relaxed": -0.23}, "barrier_eV": {"r²SCAN": 0.94, "HSE06": 0.97, "DD-PBE0": 0.96, "HISS": 0.94, "HSE06, relaxed": 0.98}, "barrier's_range_across_methods": {"eV": 0.04, "percent_of_their_mean": 4}, "zero-point_change_eV": -0.01, "rates": {"100 °C": {"prefactor_THz": 46.0, "log10_of_the_rate_per_second": {"r²SCAN": 1.0, "HSE06": 0.6, "DD-PBE0": 0.7, "HISS": 1.0, "HSE06, relaxed": 0.5}, "range_in_decades": 0.5}, "250 °C": {"prefactor_THz": 48.0, "log10_of_the_rate_per_second": {"r²SCAN": 4.6, "HSE06": 4.3, "DD-PBE0": 4.4, "HISS": 4.6, "HSE06, relaxed": 4.3}, "range_in_decades": 0.4}, "400 °C": {"prefactor_THz": 48.0, "log10_of_the_rate_per_second": {"r²SCAN": 6.7, "HSE06": 6.4, "DD-PBE0": 6.5, "HISS": 6.7, "HSE06, relaxed": 6.4}, "range_in_decades": 0.3}}}], "barriers_of_the_other_hops_that_were_found,_in_r²SCAN_at_the_lower_cutoff_eV": [2.16, 2.97, 3.06, 3.18, 3.23], "notes": ["r²SCAN's search also met a minimum 0.79 eV under the start, with the defect 3.2 Å away and 8 of the atoms moved by over 0.5 Å."]}], "note_on_the_runs": "A run of rough relaxations has up to four, with the time of all and the steps of the longest.", "run_times": ["rough r²SCAN relaxations of a search, in our DFT code, 5 runs (180 atoms): 430 to 1,299 s each on 4 vCPUs (AMD EPYC, Intel Xeon).", "rough r²SCAN bands, with their saddles and descents, in our DFT code, 19 runs (180 atoms): 399 to 3,496 s each on 4 vCPUs (AMD EPYC, Intel Xeon).", "r²SCAN saddle search and single point, in our DFT code (180 atoms): 278 s on 8 vCPUs (AMD EPYC).", "single points in HSE06, DD-PBE0, HISS, with the search for lower states, in our DFT code (180 atoms): 754 s on 16 vCPUs (AMD EPYC).", "HSE06 saddle search and single point, in our DFT code (180 atoms): 759 s on 16 vCPUs (AMD EPYC).", "r²SCAN relaxation and single point, in our DFT code (180 atoms): 480 s on 8 vCPUs (Intel Xeon).", "single points in HSE06, DD-PBE0, HISS, with the search for lower states, in our DFT code (180 atoms): 40 s on one H100.", "HSE06 relaxation and single point, in our DFT code (180 atoms): 26 s on one H100.", "the whole cell's rough r²SCAN force constants, by finite differences, in our DFT code, 2 runs (180 atoms): 241 to 258 s each on one H100."]}